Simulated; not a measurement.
{"formula": "TaO2At", "space_group": "Cmcm", "property": "Bader charges", "method": {"name": "r²SCAN+rVV10, with Bader's analysis of the density", "program": "our DFT code", "known_error": "In our tests on over 100 crystals, our DFT code's and VASP's mean charges of an element differed by 0.01 e in the median, and by about 0.3 e at most, in perchlorates, where our DFT code's match a calculation with all the electrons."}, "notes": ["A Bader charge is not an oxidation state: in a salt it's usually smaller, and in an alloy it also counts how the atoms share the space.", "Our own script averages the atoms' charges, and gives any maximum of the density on a bond between two like atoms of a non-metal or metalloid to those atoms.", "The values leave out spin–orbit coupling.", "The remaining notes are on the crystal's structure and ground state.", "Nearly all the compounds of At from which the hull is built are copies of like elements' compounds, so a missing competing phase is likelier than usual.", "Spin–orbit coupling, left out unless a result names it, is strong in At. In our r²SCAN tests it raised four astatides' formation energies by 0.2 eV per At atom, lowered KAtF₄'s by as much, and narrowed the astatides' gaps by up to 0.9 eV.", "The ground state's two gaps alone don't show whether spin–orbit coupling has inverted the bands."], "caution": "The crystal's structure or ground state is in some doubt; see the notes after the results.", "structure": {"cell": {"a": 3.85, "b": 21.5, "c": 3.814}, "sites": [["Ta", "4c", 0, 0.0639, 0.25], ["O", "4c", 0, 0.5706, 0.25], ["O", "4c", 0, 0.9688, 0.25], ["At", "4c", 0, 0.8259, 0.25]], "relaxed_in": "r²SCAN+rVV10", "starting_structure": "a guess, made by putting other elements into another crystal's structure, with its cell estimated from like compounds, by learned potentials and a fit to DFT's volumes"}, "values": {"mean_charges_e": {"Ta": 2.82, "O": -1.22, "At": -0.37}, "mean_basin_volumes_Å3": {"Ta": 10.2, "O": 13.2, "At": 42.4}}, "ground_state": {"method": "r²SCAN+rVV10", "program": "our DFT code", "energy_above_hull_meV_per_atom": 0, "magnetic_order": "none"}, "notes_on_the_results": {"notes": ["The remaining notes are on the crystal's structure and ground state.", "In r²SCAN+rVV10, a gap as narrow as this crystal's is often half the real one, or less."]}, "run_times": {"this_property": ["Our DFT code, r²SCAN+rVV10 single point with Bader charges (8 atoms, 240 k-points): 36 s on 4 vCPUs (Intel Xeon)."]}}